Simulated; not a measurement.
{"title": "Ar dissolved in CoSi₂, between its sites and at its vacancies", "series": ["Ar in silicides, at vacancies", "Ar in silicides, between the sites", "Light impurities in CoSi₂, at Co vacancies", "Light impurities in CoSi₂, at Si vacancies", "Light impurities in CoSi₂, between the sites"], "method": "Plane-wave PAW DFT in VASP 6.6.1, in a neutral periodic cell of the ideal crystal, of fixed size, with no spin–orbit coupling. The supercells have no spin, though PBEsol tested the guest's main structures for a moment. The learned potentials PET-OMat-S 1.0 and PET-MAD-S 1.6 proposed structures and shaped the optimiser's steps, and give none of the values. r²SCAN relaxed them with quicker settings: a coarse 2×2×2 k-mesh, a smearing of 0.2 eV, a cutoff of 400 eV, and softer PAW datasets, some with fewer semicore shells. Those also gave the guest's force constants, by central differences with the host held still. Its final energies are single points at 500 eV, with the recommended or harder datasets, on a 4×4×4 mesh in the coarse mesh's density (Harris's energy), extrapolated from a smearing of 0.1 eV to none. For those each structure was given any symmetry that it had within 0.1 Å, and stretched to those datasets' lattice, which was relaxed at 800 eV. r²SCAN+rVV10, PBEsol and RPBE gave single points at those structures on the coarse mesh, stretched to each one's own lattice (for r²SCAN+rVV10 only to first order, by the pressure), and take r²SCAN's correction for the mesh and its force constants. Each relaxed its own gases and elements.", "search": "Each potential relaxed the guest from starts all over the crystal and within 2.8 Å of each vacancy, and shook the lowest forms. Forms with a neighbour of another element in the vacancy, and the guest at that neighbour's site, were also sought. r²SCAN screened the unlike low ones by single points, and relaxed the likeliest. A lower form can be missed, and the guest meets no other defect or guest. Twenty random cases were searched again, harder and from another seed but with the same potentials. They gave no lower interstitial, and one trap that was 0.04 eV lower. ", "definitions": "A solution energy is that of putting one guest atom in the crystal, in the lowest form found, and is positive where that costs energy. It's static unless it has the zero-point energies, of the guest and the gas alone. At a vacancy the guest may take the empty site or lie beside it, and the removed atom joins its own pure element (hexagonal close-packed Co; diamond-cubic Si), so those energies are lower in a crystal that is poor in that element, and the sites are not for one equilibrium. A binding energy is that gained when an interstitial guest meets a vacancy that is already there. A solubility is the guests per host atom in equilibrium with 1 bar of each named gas, for an ideal gas and guests that don't meet. Above about −2 it only says how far the guest's activity must fall for the solution to be dilute, and any compound that the guest forms with the host would cap it. Values at a temperature count the guest's own harmonic vibrations and its equivalent places, but not the host's vibrations, expansion, melting or changes of phase, which can be worth a decade or two. A relaxation volume is the defect's swelling of the crystal at a fixed shape: the rise in the cell's pressure times its volume, over the bulk modulus for an even scaling of the perfect crystal. A free crystal's can differ much where the crystal is anisotropic or its atoms shift under pressure, and a small one even in sign. The strain energy is roughly what the even swelling would release, and hasn't been taken off.", "known_errors": "We found no sound measurement for this sort of guest and host, so these values are unchecked. In tests, a still finer mesh moved solution and binding energies by up to 0.07 eV (6%) in eight cases, harder datasets at 600 eV by up to 0.04 eV (1%) in six, and a self-consistent density moved five solution energies by up to 0.03 eV (1%). Seventeen metals' vacancies were within 3% of a second program's. The fine mesh's own correction can be 0.6 eV (20 to 60%), so the other methods, which borrow it, aren't wholly independent. The cell's size wasn't tested. Relaxation volumes come from the coarse mesh, and were up to 12% off for five interstitials, and probably about 20% for copper's vacancy, though one doubtful test gave 50%.", "host": {"name": "CoSi₂", "structure": "fluorite", "space_group": "Fm-3m (225)", "r²SCAN lattice constants, Å": [5.314, 5.314, 5.314], "r²SCAN bulk modulus, under a uniform stretch with no relaxation, GPa": 198, "supercell": "192 sites, about 15 Å or more from their images", "formation energy, eV per atom": {"r²SCAN": -0.42, "r²SCAN+rVV10": -0.43, "PBEsol": -0.58, "RPBE": -0.42}, "r²SCAN mean Bader charges, e": {"Co": -1.23, "Si": 0.62}}, "forms": {"as an interstitial": {"solution energy, eV": {"from Ar gas": {"static": {"r²SCAN": 7.58, "r²SCAN+rVV10": 7.43, "PBEsol": 7.14, "RPBE": 7.56}, "with zero-point energies": {"r²SCAN": 7.61, "r²SCAN+rVV10": 7.47, "PBEsol": 7.18, "RPBE": 7.6}}}, "agreement": "r²SCAN, r²SCAN+rVV10, PBEsol and RPBE put the static solution energy from Ar gas from 7.14 to 7.58 eV, a spread of 6% of r²SCAN's value.", "log₁₀ of the solubility in this form": {"under Ar": {"100 °C": {"r²SCAN": -109.0, "r²SCAN+rVV10": -107.0, "PBEsol": -103.1, "RPBE": -108.7}, "400 °C": {"r²SCAN": -63.2, "r²SCAN+rVV10": -62.1, "PBEsol": -60.0, "RPBE": -63.1}, "800 °C": {"r²SCAN": -42.0, "r²SCAN+rVV10": -41.3, "PBEsol": -39.9, "RPBE": -41.9}}}, "r²SCAN's lowest form": {"form": "The guest is on a site of Co, 0.34 Å from its centre. An atom of Co (2.9 Å from the guest) lies off the sites, or shares one.", "guest's nearest atoms' distances, Å": {"Si": [2.63, 2.63, 2.63, 2.63, 2.87, 2.87, 2.87, 2.87], "Co": [2.95]}, "guest's Bader charge, e": -0.22, "guest's Bader volume, Å³": 16.6, "quanta of the guest's vibrations, meV": [23, 23, 29], "relaxation volume, Å³": 25.1, "strain energy of the fixed cell, eV": 0.16, "atoms around the guest (x y z from it, Å)": "Si -1.31 1.62 -1.62; Si -1.31 -1.62 1.62; Si -1.31 1.62 1.62; Si -1.31 -1.62 -1.62; Si 1.87 1.54 1.54; Si 1.87 -1.54 -1.54; Si 1.87 1.54 -1.54; Si 1.87 -1.54 1.54; Co 2.95 0.00 0.00"}}, "at the Co vacancy": {"lone vacancy's formation energy, eV": {"r²SCAN": 2.1, "r²SCAN+rVV10": 2.1, "PBEsol": 2.3, "RPBE": 2.07}, "solution energy, with the making of the vacancy, eV": {"from Ar gas": {"static": {"r²SCAN": 8.0, "r²SCAN+rVV10": 7.91, "PBEsol": 8.01, "RPBE": 8.14}, "with zero-point energies": {"r²SCAN": 8.04, "r²SCAN+rVV10": 7.95, "PBEsol": 8.05, "RPBE": 8.18}}}, "binding energy, eV": {"static": {"r²SCAN": 1.68, "r²SCAN+rVV10": 1.63, "PBEsol": 1.43, "RPBE": 1.49}, "with zero-point energies": {"r²SCAN": 1.68, "r²SCAN+rVV10": 1.62, "PBEsol": 1.43, "RPBE": 1.48}}, "agreement": "r²SCAN, r²SCAN+rVV10, PBEsol and RPBE put the static binding energy from 1.43 to 1.68 eV, a spread of 15% of r²SCAN's value.", "log₁₀ of the vacancies per host atom that would trap half of the guests": {"100 °C": {"r²SCAN": -22.3, "r²SCAN+rVV10": -21.5, "PBEsol": -18.9, "RPBE": -19.7}, "400 °C": {"r²SCAN": -12.2, "r²SCAN+rVV10": -11.8, "PBEsol": -10.3, "RPBE": -10.7}, "800 °C": {"r²SCAN": -7.5, "r²SCAN+rVV10": -7.2, "PBEsol": -6.3, "RPBE": -6.6}}, "in r²SCAN": {"form": "The guest is on a site of Co, 0.0 Å from its centre.", "guest's nearest atoms' distances, Å": {"Si": [2.74, 2.74, 2.74, 2.74, 2.74, 2.74, 2.74, 2.74]}, "guest's Bader charge, e": -0.22, "guest's Bader volume, Å³": 17.0, "quanta of the guest's vibrations, meV": [27, 27, 27], "relaxation volume, Å³": 23.4, "strain energy of the fixed cell, eV": 0.14, "atoms around the guest (x y z from it, Å)": "Si 1.58 1.58 1.58; Si 1.58 -1.58 -1.58; Si -1.58 1.58 -1.58; Si 1.58 1.58 -1.58; Si -1.58 -1.58 1.58; Si 1.58 -1.58 1.58; Si -1.58 1.58 1.58; Si -1.58 -1.58 -1.58"}}, "at the Si vacancy": {"lone vacancy's formation energy, eV": {"r²SCAN": 2.34, "r²SCAN+rVV10": 2.45, "PBEsol": 2.59, "RPBE": 2.0}, "solution energy, with the making of the vacancy, eV": {"from Ar gas": {"static": {"r²SCAN": 7.78, "r²SCAN+rVV10": 7.68, "PBEsol": 7.35, "RPBE": 7.56}, "with zero-point energies": {"r²SCAN": 7.81, "r²SCAN+rVV10": 7.71, "PBEsol": 7.39, "RPBE": 7.59}}}, "binding energy, eV": {"static": {"r²SCAN": 2.14, "r²SCAN+rVV10": 2.2, "PBEsol": 2.38, "RPBE": 2.0}, "with zero-point energies": {"r²SCAN": 2.14, "r²SCAN+rVV10": 2.2, "PBEsol": 2.38, "RPBE": 2.0}}, "agreement": "r²SCAN, r²SCAN+rVV10, PBEsol and RPBE put the static binding energy from 2.00 to 2.38 eV, a spread of 18% of r²SCAN's value.", "log₁₀ of the vacancies per host atom that would trap half of the guests": {"100 °C": {"r²SCAN": -28.6, "r²SCAN+rVV10": -29.4, "PBEsol": -31.9, "RPBE": -26.8}, "400 °C": {"r²SCAN": -15.7, "r²SCAN+rVV10": -16.2, "PBEsol": -17.6, "RPBE": -14.7}, "800 °C": {"r²SCAN": -9.8, "r²SCAN+rVV10": -10.1, "PBEsol": -10.9, "RPBE": -9.1}}, "in r²SCAN": {"form": "The guest is on a site of Si, 0.0 Å from its centre.", "guest's nearest atoms' distances, Å": {"Co": [2.38, 2.38, 2.38, 2.38], "Si": [2.83, 2.83, 2.83, 2.83, 2.83, 2.83]}, "guest's Bader charge, e": -0.14, "guest's Bader volume, Å³": 14.6, "quanta of the guest's vibrations, meV": [24, 24, 24], "relaxation volume, Å³": 11.7, "strain energy of the fixed cell, eV": 0.04, "atoms around the guest (x y z from it, Å)": "Co -1.38 -1.38 -1.38; Co -1.38 1.38 1.38; Co 1.38 -1.38 1.38; Co 1.38 1.38 -1.38; Si 2.83 0.00 0.00; Si 0.00 2.83 0.00; Si 0.00 0.00 -2.83; Si 0.00 0.00 2.83; Si 0.00 -2.83 0.00; Si -2.83 0.00 0.00"}}}, "run_times": ["a perfect crystal, relaxed in r²SCAN in VASP, 4 runs (2 to 3 atoms): 62 to 189 s each on 32 vCPUs (AMD EPYC, Intel Xeon).", "a perfect crystal, relaxed in PBEsol in VASP, 3 runs (2 to 3 atoms): 34 to 140 s each on 32 vCPUs (AMD EPYC).", "a perfect crystal, relaxed in RPBE in VASP, 3 runs (2 to 3 atoms): 33 to 172 s each on 32 vCPUs (AMD EPYC, Intel Xeon).", "a perfect crystal, relaxed in r²SCAN+rVV10 in VASP, 3 runs (2 to 3 atoms): 77 to 237 s each on 32 vCPUs (AMD EPYC, Intel Xeon).", "a reference gas, relaxed in r²SCAN in VASP, with its vibrations (1 atoms): 55 s on 16 vCPUs (AMD EPYC).", "a reference gas, relaxed in PBEsol in VASP, with its vibrations (1 atoms): 25 s on 16 vCPUs (Intel Xeon).", "a reference gas, relaxed in RPBE in VASP, with its vibrations (1 atoms): 31 s on 16 vCPUs (AMD EPYC).", "a reference gas, relaxed in r²SCAN+rVV10 in VASP, with its vibrations (1 atoms): 80 s on 16 vCPUs (Intel Xeon).", "single points in r²SCAN and r²SCAN+rVV10 in VASP, with Bader charges by critic2, and r²SCAN's levels on the fine mesh, 10 runs (191 to 193 atoms): 5,334 to 15,047 s each on 32 vCPUs (AMD EPYC, Intel Xeon).", "a PBEsol single point in VASP, on the coarse mesh, 10 runs (191 to 193 atoms): 1,694 to 3,920 s each on 16 vCPUs (AMD EPYC, Intel Xeon).", "a RPBE single point in VASP, on the coarse mesh, 10 runs (191 to 193 atoms): 1,734 to 4,228 s each on 16 vCPUs (AMD EPYC, Intel Xeon).", "a search for forms and paths with the learned potential PET-OMat-S 1.0, which only proposes structures (193 atoms): 2,461 s on 8 vCPUs (AMD EPYC).", "a search with a learned potential, with no result as it ran out of memory, 3 runs: 64 to 136 s each on 8 vCPUs (AMD EPYC).", "a search for forms and paths with the learned potential PET-MAD-S 1.6, which only proposes structures (193 atoms): 4,171 s on 32 vCPUs (AMD EPYC).", "the choice of the next runs, with any further paths from the learned potential PET-OMat-S 1.0, 11 runs: 6 to 52 s each on 4 vCPUs (AMD EPYC, Intel Xeon).", "a r²SCAN single point in VASP, to screen a proposed structure, 94 runs (191 to 193 atoms): 1,476 to 6,981 s each on 16 vCPUs (AMD EPYC, Intel Xeon).", "a r²SCAN relaxation in VASP, with the guest's force constants, 4 runs (192 to 193 atoms): 6,763 to 13,564 s each on 32 vCPUs (AMD EPYC, Intel Xeon).", "a r²SCAN search for a saddle in VASP, with the guest's force constants and a descent to its ends, 6 runs (193 atoms): 10,583 to 36,028 s each on 32 vCPUs (AMD EPYC, Intel Xeon).", "PBEsol single points in VASP, with and without spin, 4 runs (192 to 193 atoms): 4,287 to 7,540 s each on 16 vCPUs (AMD EPYC, Intel Xeon).", "a search with a learned potential, with no result as it ran out of memory, 2 runs: 82 to 89 s each on 4 vCPUs (AMD EPYC).", "a search for single sites' forms with the learned potential PET-MAD-S 1.6, which only proposes structures, 2 runs (191 atoms): 384 to 643 s each on 16 vCPUs (Intel Xeon).", "a search for single sites' forms with the learned potential PET-OMat-S 1.0, which only proposes structures, 2 runs (191 atoms): 267 to 574 s each on 4 vCPUs (AMD EPYC).", "a r²SCAN relaxation in VASP, 2 runs (191 atoms): 3,401 to 6,177 s each on 32 vCPUs (AMD EPYC).", "a search for the guest's forms at a vacancy with the learned potential PET-OMat-S 1.0, which only proposes structures, 4 runs (192 atoms): 205 to 288 s each on 8 vCPUs (AMD EPYC).", "a search for the guest's forms at a vacancy with the learned potential PET-MAD-S 1.6, which only proposes structures, 2 runs (192 atoms): 421 to 658 s each on 32 vCPUs (AMD EPYC)."]}